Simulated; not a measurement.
{"series": "Local modes of C_S–W_Mo in bulk 2H-MoS₂, by charge", "what_changes": "the charge", "about": "These values are gathered from the members' own records, and the series may have further members that aren't given here. A pair of members is compared in the methods that have both. The methods disagree on it if two put it in opposite orders, each by more than any stated margin, and it's otherwise too close to tell if one is within that margin. Signs are counted likewise. A percentage is null where the mean size is within the margin. Agreement between methods doesn't show that they're right.", "quantities": [{"quantity": "the harmonic wavenumber of the highest local vibrational mode of the defect's light atoms and their neighbours, in cm⁻¹", "methods_and_checks": ["Plane-wave PAW DFT in VASP, by finite displacements, in cells of 64 to 224 sites. Each method relaxes the defect itself, on one fixed lattice. A mode counts as local only outside the host's phonon bands, so a defect with none may still vibrate faster than one whose mode lies in a gap between them. Another method's value is for the mode that is highest in r²SCAN, though it may not be that method's own highest. It's r²SCAN's value times their ratio, which may be from a smaller cell or fewer k-points. A small v is a vacancy. For modes of heavier atoms, r²SCAN passed a check against 45 measured lines in semiconductors, with none in an oxide. It found no mode for one. Its harmonic values of the rest were 2.0% off on average and 9% at worst, and its changes between defects in one host were 8% off, with the right sign in 269 of the 270 that were over 3%. HSE06 was about 2% off, and PBEsol and RPBE 3 to 4% too low."], "members": [{"member": "-1", "note": "In r²SCAN it lies 31% above the host's phonon bands. The light atom with the largest share is C (95%), which is nearest to W at 2.04 Å and Mo at 2.05 Å.", "r²SCAN": 623.0, "HSE06": 626.0, "PBEsol": 617.0, "RPBE": 612.0}, {"member": "0", "note": "In r²SCAN it lies 37% above the host's phonon bands. The light atom with the largest share is C (95%), which is nearest to W at 2.02 Å and Mo at 2.02 Å.", "r²SCAN": 651.0, "HSE06": 663.0, "PBEsol": 642.0, "RPBE": 636.0}], "agreement": {"margin": 10.0, "all methods": {"on_each_member's_sign": {"agree": 2, "disagree": 0}, "on_each_pair's_order": {"agree": 1, "disagree": 0}}, "HSE06 against r²SCAN": {"on_each_member's_sign": {"agree": 2, "disagree": 0}, "on_each_pair's_order": {"agree": 1, "disagree": 0}, "mean_difference": 7.5, "mean_absolute_difference_as_percent_of_the_mean_size": 1.2, "mean_absolute_difference_in_changes_between_members_as_percent_of_their_mean_size": 32.1}, "PBEsol against r²SCAN": {"on_each_member's_sign": {"agree": 2, "disagree": 0}, "on_each_pair's_order": {"agree": 1, "disagree": 0}, "mean_difference": -7.5, "mean_absolute_difference_as_percent_of_the_mean_size": 1.2, "mean_absolute_difference_in_changes_between_members_as_percent_of_their_mean_size": 10.7}, "RPBE against r²SCAN": {"on_each_member's_sign": {"agree": 2, "disagree": 0}, "on_each_pair's_order": {"agree": 1, "disagree": 0}, "mean_difference": -13.0, "mean_absolute_difference_as_percent_of_the_mean_size": 2.0, "mean_absolute_difference_in_changes_between_members_as_percent_of_their_mean_size": 14.3}}}]}